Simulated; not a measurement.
{"series": "Adsorption of MoO2Cl2 on rutile TiO₂(110)", "what_changes": "how the surface is ended", "about": "These values are gathered from the members' own records, and the series may have further members that aren't given here. A pair of members is compared in the methods that have both. The methods disagree on it if two put it in opposite orders, each by more than any stated margin, and it's otherwise too close to tell if one is within that margin. Signs are counted likewise. A percentage is null where the mean size is within the margin. Agreement between methods doesn't show that they're right.", "quantities": [{"quantity": "adsorption energy, in eV", "methods_and_checks": ["Plane-wave PAW DFT, with one adsorbate in a periodic slab's cell. A learned potential proposed the poses, r²SCAN+rVV10 relaxed the best, and the other functionals took its lowest structure, which they relaxed again on metals and left as it was elsewhere, so another form may be lower in them. Each value is for the lowest structure found in which the adsorbate stays whole, counted from the clean slab and the free adsorbate, and is negative for binding. A member that reacted in every start, or in effect in its lowest structure, is missing. Reactions weren't searched for and no barrier was calculated, so a member with no remark on a lower product may be only metastable too. Members can also differ in their cell, as each one's coverage shows, and unlike surfaces in their slab's thickness and in how fully they're ended."], "members": [{"member": "bare rutile TiO₂(110)", "note": "0.9 per nm²; O bonded to the surface's Ti at 1.82 Å; the search also met a lower product of a reaction, at -1.99 eV in r²SCAN+rVV10; its class is unchecked against measurements", "r²SCAN+rVV10": -1.51, "rev-vdW-DF2": -1.23, "RPBE-D3": -1.32, "HSE06-D3": -1.7, "ωB97M-V": -1.39}, {"member": "chlorinated rutile TiO₂(110), with 2.6 terminal Cl and 2.6 bridging Cl per nm²", "note": "0.9 per nm²; O bonded to the surface's Ti at 2.25 Å; its class is unchecked against measurements", "r²SCAN+rVV10": -1.37, "rev-vdW-DF2": -1.07, "RPBE-D3": -1.13, "HSE06-D3": -1.53, "ωB97M-V": -1.37}, {"member": "fluorinated rutile TiO₂(110), with 5.2 terminal F and 5.2 bridging F per nm²", "note": "0.9 per nm²; O bonded to the surface's Ti at 1.92 Å; counted from a metastable form of the clean slab; its class is unchecked against measurements", "r²SCAN+rVV10": -0.61, "rev-vdW-DF2": -0.31, "RPBE-D3": -0.21, "HSE06-D3": -0.6, "ωB97M-V": -0.45}], "agreement": {"margin": 0.05, "all methods": {"on_each_member's_sign": {"agree": 3, "disagree": 0}, "on_each_pair's_order": {"agree": 2, "disagree": 0, "too_close_to_tell": 1}}, "rev-vdW-DF2 against r²SCAN+rVV10": {"on_each_member's_sign": {"agree": 3, "disagree": 0}, "on_each_pair's_order": {"agree": 3, "disagree": 0}, "mean_difference": 0.293, "mean_absolute_difference_as_percent_of_the_mean_size": 25.2, "mean_absolute_difference_in_changes_between_members_as_percent_of_their_mean_size": 2.2}, "RPBE-D3 against r²SCAN+rVV10": {"on_each_member's_sign": {"agree": 3, "disagree": 0}, "on_each_pair's_order": {"agree": 3, "disagree": 0}, "mean_difference": 0.277, "mean_absolute_difference_as_percent_of_the_mean_size": 23.8, "mean_absolute_difference_in_changes_between_members_as_percent_of_their_mean_size": 23.3}, "HSE06-D3 against r²SCAN+rVV10": {"on_each_member's_sign": {"agree": 3, "disagree": 0}, "on_each_pair's_order": {"agree": 3, "disagree": 0}, "mean_difference": -0.113, "mean_absolute_difference_as_percent_of_the_mean_size": 10.3, "mean_absolute_difference_in_changes_between_members_as_percent_of_their_mean_size": 22.2}, "ωB97M-V against r²SCAN+rVV10": {"on_each_member's_sign": {"agree": 3, "disagree": 0}, "on_each_pair's_order": {"agree": 2, "disagree": 0, "too_close_to_tell": 1}, "mean_difference": 0.0933, "mean_absolute_difference_as_percent_of_the_mean_size": 8.0, "mean_absolute_difference_in_changes_between_members_as_percent_of_their_mean_size": 17.8}}}]}